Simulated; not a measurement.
{"material": "Pbam Pb₃O₄(100) on R-3m YOF(0001)", "family": "junctions of semiconductors and insulators", "design": {"substrate": "YOF", "film": "Pb3O4", "fit": 1}, "method": "One abrupt interface between two stoichiometric slabs in vacuum, at 0 K, with the film strained to the substrate. Indices are on the axes of each space group's standard setting. Each crystal was relaxed beforehand in r²SCAN+rVV10 in VASP. The learned potential PET-MAD ranked its faces and endings, and with D3 chose the arrangement, and but for magnetic metals and some other magnets set the film's thinning and inner displacements and each slab's far face, which DFT holds as they are. r²SCAN+rVV10 in our DFT code (PAW, 480 eV, dipole correction) relaxed up to 6 Å on each side of the interface, and the same atoms of each slab alone, for up to three pairs of endings. The values are those of the pair with the highest work of separation less the cost of its two cuts, which is the potential's less what the bare slabs gain in DFT. Band edges are those of the unstrained bulk crystals in HSE06, plus any spin–orbit shift from r²SCAN in VASP, lined up by the atoms' potentials in each slab's middle, and followed to the interface along any field there.", "check_against_measurements": {"summary": "The valence offsets were compared with published measurements on 103 pairs, whatever face was measured, and the conduction offsets on 40, many of them derived from measured gaps. They were 0.91 and 0.93 eV off (root mean square). Half of the valence offsets were within 0.38 eV, but 19 missed by over 1 eV, and the worst by 3.9 eV. Sorted afterwards, those with a face that is said to be made neutral by a partly filled plane, or with a warning of a field, did no better than predicting no change, and those with a gap of over 6 eV were about 1.2 eV off. The work and the dipole are unchecked. About a fifth of the library was added after this comparison: most of its magnets, ordered alloys and semimetals, every crystal of over 24 atoms, and those with Pr, Nd or a noble gas.", "properties": {"valence offset": {"bar": "missed, with a mean error in a change of 0.92 eV, against a bar of 0.35 and 1.76 for predicting no change", "least_change_taken_as_resolved": "0.95 eV"}, "conduction offset": {"bar": "missed, with a mean error in a change of 0.70 eV, against a bar of 0.35 and 1.42 for predicting no change", "least_change_taken_as_resolved": "0.95 eV"}}}, "known_limit": "Our DFT code often warns that a k-mesh, which is shifted off Γ, lacks the crystal's symmetry. For 107 bulk crystals with that warning, the HSE06 gaps were within 0.1 eV of VASP's. Its effect on the slabs is untested.", "warnings": ["Nothing tests how far the two crystals would react in time, or whether this interface could be grown. Other faces, endings or oxygen contents can give very different values."], "substrate": {"formula": "YOF", "space_group": "R-3m", "lattice_lengths_A": [3.786, 3.786, 18.832], "face": "(0001)", "cells_in_the_ending": 1, "outer_planes_before_relaxing": "F, Y at 1.0 Å, O at 1.6 Å", "on_the_relaxed_bare_face": "each element's outermost atom lies at a depth of 0.0 Å for F, 1.1 Å for Y and 1.6 Å for O", "hse06_gap_eV": 6.66, "r2scan_rvv10_gap_without_spin_orbit_coupling_eV": 5.47, "spin_orbit_coupling_included": true, "bare_ionisation_energy_eV": 7.53, "bare_electron_affinity_eV": 0.87}, "film": {"formula": "Pb3O4", "space_group": "Pbam", "lattice_lengths_A": [6.808, 9.883, 3.439], "face": "(100)", "cells_in_the_ending": 1, "outer_planes_before_relaxing": "O₂, Pb₃ at 1.1 Å, O₂ at 2.2 Å", "on_the_relaxed_bare_face": "each element's outermost atom lies at a depth of 0.0 Å for O and 1.0 Å for Pb", "note": "The lattice lengths are the unstrained crystal's, and the bare levels the strained film's.", "hse06_gap_eV": 1.74, "r2scan_rvv10_gap_without_spin_orbit_coupling_eV": 1.23, "spin_orbit_coupling_included": true, "bare_ionisation_energy_eV": 6.76, "bare_electron_affinity_eV": 5.02}, "fit": "2 cells of Pb₃O₄(100) on 5 of YOF(0001), with [001] along [10-10], in 62.1 Å² and 188 atoms; the film is strained by −4.2% and −4.7% in the plane and +2.6% along its normal", "values": {"valence_offset_eV": 0.83, "conduction_offset_eV": -4.09, "work_of_separation_J_per_m2": 0.44, "shortest_distance_across_A": 2.4, "interface_dipole_eV": 0.06, "alignment": "straddling (type I), with the lower conduction edge in Pb₃O₄ and the higher valence edge in Pb₃O₄"}, "standard_errors": {}, "definitions": {"valence_offset_eV": "The film's valence edge less the substrate's.", "conduction_offset_eV": "The film's conduction edge less the substrate's.", "work_of_separation_J_per_m2": "The energy to part the interface into two relaxed slabs, with the film still strained.", "shortest_distance_across_A": "The shortest distance between an atom of the substrate and one of the film.", "interface_dipole_eV": "How far joining raises the film's levels against the substrate's, from where a common vacuum level puts them."}, "search": ["the learned potential PET-MAD, with D3's dispersion, relaxed 32 placings, and has a work of separation of 0.50 J/m² for this one", "YOF ends, before relaxing and in one cell of its face, in F, Y at 1.0 Å, O at 1.6 Å", "Pb₃O₄ ends, before relaxing and in one cell of its face, in O₂, Pb₃ at 1.1 Å, O₂ at 2.2 Å"], "other_endings": [], "bonding": "shortest distance across 2.40 Å (Pb–F, the film's atom first); contacts within 1.17 times their covalent radii and 0.7 Å of both atoms' shortest: O–Y 4.8 per nm² at 2.64–2.99 Å", "structure": {"cell_A": [[0.0, 6.558, 0.0], [-9.465, -3.279, 0.0], [0.0, 0.0, 56.0]], "symbols": "F Y O O Y F F Y O O Y F F Y O O Y F F Y O O Y F F Y O O Y F F Y O O Y F F Y O O Y F F Y O O Y F F Y O O Y F F Y O O Y F F Y O O Y F F Y O O Y F F Y O O Y F F Y O O Y F F Y O O Y F O O Pb Pb Pb O O O O Pb Pb Pb O O O O Pb Pb Pb O O O O Pb Pb Pb O O O O Pb Pb Pb O O O O Pb Pb Pb O O O O Pb Pb Pb O O O O Pb Pb Pb O O O O Pb Pb Pb O O O O Pb Pb Pb O O O O Pb Pb Pb O O O O Pb Pb Pb O O O O Pb Pb Pb O O O O Pb Pb Pb O O", "substrate_atoms": 90, "positions_from_the_learned_potential_A": [[-5.68, 1.1, 6.84], [-7.57, 2.19, 7.91], [-7.57, 0.0, 8.48], [-7.57, 2.19, 10.16], [-0.0, 0.0, 10.72], [-5.68, 1.09, 11.78], [-5.68, 3.28, 13.14], [-5.68, 1.09, 14.19], [-7.57, 2.19, 14.74], [-5.68, 1.09, 16.46], [-7.57, 2.19, 17.02], [-7.57, 0.0, 18.06], [-7.59, 2.19, 19.44], [-0.01, 0.02, 20.53], [-5.68, 1.11, 21.0], [-5.73, 3.29, 22.73], [-5.71, 1.07, 23.23], [-7.5, 2.2, 24.5], [-1.89, 1.1, 6.84], [-3.79, 2.19, 7.91], [-3.78, 0.0, 8.48], [-3.79, 2.19, 10.16], [-5.68, 3.28, 10.72], [-1.89, 1.09, 11.78], [-1.89, 3.28, 13.14], [-1.89, 1.09, 14.19], [-3.79, 2.19, 14.74], [-1.89, 1.09, 16.46], [-3.79, 2.19, 17.02], [-3.79, 0.0, 18.06], [-3.76, 2.17, 19.44], [-5.67, 3.28, 20.48], [-1.92, 1.06, 21.1], [-1.77, 3.2, 22.86], [-1.99, 1.02, 23.38], [-3.87, 2.07, 24.13], [-3.78, 4.38, 6.84], [-5.68, -1.09, 7.91], [-5.68, 3.28, 8.48], [-5.68, -1.09, 10.16], [-7.57, 0.0, 10.72], [-3.79, 4.37, 11.78], [-3.79, -0.0, 13.14], [-3.79, 4.37, 14.19], [-5.68, -1.09, 14.74], [-3.79, 4.37, 16.46], [-5.68, -1.09, 17.02], [-5.68, 3.28, 18.06], [-5.66, -1.11, 19.45], [-7.6, 0.04, 20.46], [-3.75, 4.3, 21.1], [-3.88, -0.08, 22.7], [-3.81, 4.31, 23.4], [-5.78, -1.11, 24.42], [-7.57, -2.18, 6.84], [-9.46, -1.09, 7.91], [-9.46, 3.28, 8.48], [-9.46, -1.09, 10.16], [-1.89, 3.28, 10.72], [-7.57, -2.19, 11.78], [-7.57, -0.0, 13.14], [-7.57, -2.19, 14.19], [-9.47, -1.09, 14.74], [-7.57, -2.19, 16.46], [-9.47, -1.09, 17.02], [-9.47, -3.28, 18.06], [-0.02, 2.21, 19.47], [-1.88, 3.26, 20.57], [-7.58, -2.17, 21.03], [-7.58, 0.05, 22.65], [-7.54, -2.11, 23.28], [-8.63, -0.63, 24.79], [-9.46, 1.1, 6.84], [-1.89, 5.46, 7.91], [-1.89, 3.28, 8.48], [-1.89, 5.47, 10.16], [-3.79, 0.0, 10.72], [-9.47, 1.09, 11.78], [-0.0, 6.56, 13.14], [-9.47, 1.09, 14.19], [-1.89, 5.46, 14.74], [-0.0, 4.37, 16.46], [-1.89, 5.46, 17.02], [-1.89, 3.28, 18.06], [-1.9, 5.46, 19.45], [-3.78, -0.04, 20.49], [-0.03, 4.44, 21.11], [-9.44, -3.17, 22.87], [-9.44, 1.16, 23.41], [-1.99, 5.46, 24.17], [-1.93, 0.22, 49.16], [-4.86, -1.42, 49.04], [-9.37, -3.07, 47.99], [-2.92, 1.86, 48.19], [-5.88, 3.5, 47.92], [-1.05, 1.85, 46.96], [-3.79, 3.49, 46.94], [-8.52, 3.5, 45.7], [-5.78, -1.42, 45.6], [-1.22, 0.22, 44.59], [-7.64, -1.42, 44.54], [-4.58, 3.5, 44.52], [-0.03, 1.85, 43.5], [-6.77, 3.5, 43.4], [-2.04, 0.22, 42.22], [-4.76, -1.43, 42.11], [-9.34, -3.07, 41.12], [-2.9, 1.85, 41.06], [-5.94, 3.49, 41.0], [-1.04, 1.85, 40.01], [-3.77, 3.48, 39.91], [-8.51, 3.49, 38.72], [-5.78, -1.42, 38.62], [-1.21, 0.22, 37.62], [-7.64, -1.42, 37.57], [-4.6, 3.5, 37.5], [-0.03, 1.85, 36.51], [-6.77, 3.5, 36.42], [-2.04, 0.22, 35.23], [-4.76, -1.43, 35.13], [-9.34, -3.07, 34.14], [-2.9, 1.85, 34.07], [-5.94, 3.49, 34.01], [-1.04, 1.85, 33.02], [-3.77, 3.48, 32.92], [-8.51, 3.49, 31.73], [-5.78, -1.42, 31.63], [-1.21, 0.2, 30.74], [-7.64, -1.42, 30.6], [-4.59, 3.49, 30.55], [-0.06, 1.81, 29.59], [-6.79, 3.5, 29.43], [-2.02, 0.19, 28.24], [-4.75, -1.41, 28.24], [-9.37, -3.23, 27.35], [-2.98, 1.86, 26.93], [-5.93, 3.58, 27.13], [-1.23, 1.59, 25.86], [-3.83, 3.69, 25.95], [-1.93, 3.49, 49.16], [-4.86, 1.86, 49.04], [-9.37, 0.21, 47.99], [-2.92, 5.13, 48.19], [-5.88, 0.22, 47.92], [-1.05, 5.13, 46.96], [-3.79, 0.22, 46.94], [-8.52, 0.22, 45.7], [-5.78, 1.86, 45.6], [-1.22, 3.5, 44.59], [-7.64, 1.86, 44.54], [-4.58, 0.22, 44.52], [-0.03, 5.13, 43.5], [-6.77, 0.22, 43.4], [-2.04, 3.49, 42.22], [-4.76, 1.85, 42.11], [-9.34, 0.21, 41.12], [-2.9, 5.13, 41.06], [-5.94, 0.22, 41.0], [-1.04, 5.13, 40.01], [-3.77, 0.21, 39.91], [-8.51, 0.21, 38.72], [-5.78, 1.86, 38.62], [-1.21, 3.5, 37.62], [-7.64, 1.86, 37.57], [-4.6, 0.22, 37.5], [-0.03, 5.13, 36.51], [-6.77, 0.22, 36.42], [-2.04, 3.49, 35.23], [-4.76, 1.85, 35.13], [-9.34, 0.21, 34.14], [-2.9, 5.13, 34.07], [-5.94, 0.22, 34.01], [-1.04, 5.13, 33.02], [-3.77, 0.21, 32.92], [-8.51, 0.21, 31.73], [-5.78, 1.86, 31.63], [-1.23, 3.5, 30.52], [-7.64, 1.85, 30.6], [-4.58, 0.21, 30.55], [-0.01, 5.15, 29.48], [-6.77, 0.22, 29.44], [-2.05, 3.38, 28.19], [-4.79, 1.91, 28.11], [-9.34, -0.15, 27.04], [-2.83, 5.14, 27.09], [-5.94, 0.21, 27.14], [-0.77, 4.92, 26.23], [-3.89, 0.15, 26.04]], "relaxed_positions_A": [[-5.68, 1.1, 6.84], [-7.57, 2.19, 7.91], [-7.57, 0.0, 8.48], [-7.57, 2.19, 10.16], [-0.0, 0.0, 10.72], [-5.68, 1.09, 11.78], [-5.68, 3.28, 13.14], [-5.68, 1.09, 14.19], [-7.57, 2.19, 14.74], [-5.68, 1.09, 16.46], [-7.57, 2.19, 17.02], [-7.57, 0.0, 18.06], [-7.6, 2.2, 19.42], [-0.01, 0.02, 20.5], [-5.68, 1.11, 20.97], [-5.73, 3.29, 22.71], [-5.7, 1.07, 23.2], [-7.49, 2.19, 24.49], [-1.89, 1.1, 6.84], [-3.79, 2.19, 7.91], [-3.78, 0.0, 8.48], [-3.79, 2.19, 10.16], [-5.68, 3.28, 10.72], [-1.89, 1.09, 11.78], [-1.89, 3.28, 13.14], [-1.89, 1.09, 14.19], [-3.79, 2.19, 14.74], [-1.89, 1.09, 16.46], [-3.79, 2.19, 17.02], [-3.79, 0.0, 18.06], [-3.76, 2.17, 19.42], [-5.67, 3.28, 20.46], [-1.92, 1.06, 21.07], [-1.77, 3.2, 22.84], [-2.0, 1.02, 23.34], [-3.86, 2.07, 24.11], [-3.78, 4.38, 6.84], [-5.68, -1.09, 7.91], [-5.68, 3.28, 8.48], [-5.68, -1.09, 10.16], [-7.57, 0.0, 10.72], [-3.79, 4.37, 11.78], [-3.79, 0.0, 13.14], [-3.79, 4.37, 14.19], [-5.68, -1.09, 14.74], [-3.79, 4.37, 16.46], [-5.68, -1.09, 17.02], [-5.68, 3.28, 18.06], [-5.66, -1.11, 19.43], [-7.6, 0.03, 20.44], [-3.75, 4.3, 21.07], [-3.89, -0.09, 22.67], [-3.8, 4.31, 23.36], [-5.78, -1.12, 24.42], [-7.57, -2.18, 6.84], [-9.46, -1.09, 7.91], [-9.46, 3.28, 8.48], [-9.46, -1.09, 10.16], [-1.89, 3.28, 10.72], [-7.57, -2.19, 11.78], [-7.57, 0.0, 13.14], [-7.57, -2.19, 14.19], [-9.47, -1.09, 14.74], [-7.57, -2.19, 16.46], [-9.47, -1.09, 17.02], [-9.47, -3.28, 18.06], [-0.02, 2.21, 19.45], [-1.87, 3.26, 20.54], [-7.58, -2.17, 21.01], [-7.58, 0.05, 22.62], [-7.53, -2.11, 23.25], [-8.64, -0.62, 24.78], [-9.46, 1.1, 6.84], [-1.89, 5.46, 7.91], [-1.89, 3.28, 8.48], [-1.89, 5.47, 10.16], [-3.79, 0.0, 10.72], [-9.47, 1.09, 11.78], [0.0, 6.56, 13.14], [-9.47, 1.09, 14.19], [-1.89, 5.46, 14.74], [0.0, 4.37, 16.46], [-1.89, 5.46, 17.02], [-1.89, 3.28, 18.06], [-1.9, 5.46, 19.43], [-3.78, -0.04, 20.46], [-0.02, 4.44, 21.09], [-9.43, -3.17, 22.85], [-9.44, 1.16, 23.37], [-2.0, 5.46, 24.14], [-1.93, 0.22, 49.13], [-4.86, -1.42, 49.01], [-9.36, -3.07, 47.96], [-2.91, 1.86, 48.16], [-5.87, 3.5, 47.89], [-1.05, 1.85, 46.93], [-3.78, 3.49, 46.91], [-8.51, 3.5, 45.67], [-5.77, -1.42, 45.57], [-1.21, 0.22, 44.56], [-7.63, -1.42, 44.51], [-4.57, 3.5, 44.49], [-0.02, 1.85, 43.47], [-6.76, 3.5, 43.37], [-2.03, 0.22, 42.19], [-4.76, -1.43, 42.08], [-9.33, -3.07, 41.09], [-2.9, 1.85, 41.03], [-5.93, 3.49, 40.97], [-1.03, 1.85, 39.98], [-3.77, 3.48, 39.88], [-8.5, 3.49, 38.69], [-5.77, -1.42, 38.59], [-1.2, 0.22, 37.59], [-7.63, -1.42, 37.54], [-4.6, 3.5, 37.47], [-0.02, 1.85, 36.48], [-6.76, 3.5, 36.39], [-2.03, 0.22, 35.2], [-4.76, -1.43, 35.1], [-9.33, -3.07, 34.11], [-2.9, 1.85, 34.04], [-5.93, 3.49, 33.98], [-1.03, 1.85, 32.99], [-3.77, 3.48, 32.89], [-8.5, 3.49, 31.7], [-5.77, -1.42, 31.6], [-1.2, 0.2, 30.71], [-7.63, -1.42, 30.56], [-4.6, 3.5, 30.48], [-0.05, 1.81, 29.56], [-6.77, 3.5, 29.4], [-2.0, 0.19, 28.22], [-4.76, -1.4, 28.18], [-9.37, -3.22, 27.32], [-2.96, 1.86, 26.92], [-5.91, 3.58, 27.04], [-1.19, 1.6, 25.86], [-3.82, 3.67, 25.92], [-1.93, 3.49, 49.13], [-4.86, 1.86, 49.01], [-9.36, 0.21, 47.96], [-2.91, 5.13, 48.16], [-5.87, 0.22, 47.89], [-1.05, 5.13, 46.93], [-3.78, 0.22, 46.91], [-8.51, 0.22, 45.67], [-5.77, 1.86, 45.57], [-1.21, 3.5, 44.56], [-7.63, 1.86, 44.51], [-4.57, 0.22, 44.49], [-0.02, 5.13, 43.47], [-6.76, 0.22, 43.37], [-2.03, 3.49, 42.19], [-4.76, 1.85, 42.08], [-9.33, 0.21, 41.09], [-2.9, 5.13, 41.03], [-5.93, 0.22, 40.97], [-1.03, 5.13, 39.98], [-3.77, 0.21, 39.88], [-8.5, 0.21, 38.69], [-5.77, 1.86, 38.59], [-1.2, 3.5, 37.59], [-7.63, 1.86, 37.54], [-4.6, 0.22, 37.47], [-0.02, 5.13, 36.48], [-6.76, 0.22, 36.39], [-2.03, 3.49, 35.2], [-4.76, 1.85, 35.1], [-9.33, 0.21, 34.11], [-2.9, 5.13, 34.04], [-5.93, 0.22, 33.98], [-1.03, 5.13, 32.99], [-3.77, 0.21, 32.89], [-8.5, 0.21, 31.7], [-5.77, 1.86, 31.6], [-1.22, 3.49, 30.51], [-7.63, 1.85, 30.56], [-4.6, 0.21, 30.49], [-0.01, 5.15, 29.47], [-6.75, 0.22, 29.41], [-2.04, 3.39, 28.17], [-4.79, 1.92, 28.07], [-9.33, -0.13, 27.02], [-2.82, 5.14, 27.06], [-5.92, 0.22, 27.06], [-0.78, 4.94, 26.2], [-3.87, 0.16, 26.0]], "largest_force_eV_per_A": 0.034}, "run_times": ["structure search with the learned potential PET-MAD and D3 (188 atoms): 349 s on 16 vCPUs (Intel Xeon).", "r²SCAN+rVV10 potentials and edges of a bulk crystal in our DFT code, 2 runs (6 to 14 atoms): 8 to 11 s each on 16 vCPUs (AMD EPYC).", "HSE06 band edges of a bulk crystal in our DFT code, 2 runs (6 to 14 atoms): 9 to 11 s each on 16 vCPUs (AMD EPYC, Intel Xeon).", "r²SCAN+rVV10 relaxation of a slab in our DFT code, 3 runs (90 to 188 atoms): 77 to 2,562 s each on 16 vCPUs (AMD EPYC, Intel Xeon).", "r²SCAN+rVV10 single point of a slab in our DFT code, 3 runs (90 to 188 atoms): 18 to 224 s each on 16 vCPUs (AMD EPYC, Intel Xeon)."]}